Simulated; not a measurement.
{"formula": "Pd3Ge", "space_group": "Pnma", "property": "orbital make-up of the electronic states", "method": {"name": "r²SCAN, with Löwdin's projections of the states", "program": "our DFT code", "known_error": "In our tests on 61 crystals, our DFT code and VASP agreed within 0.05 eV on a centre and 1 point on a share nine times in ten, but another choice of orbitals often changes a share by 10 to 60% of itself, and typically moves a centre by 0.1 eV, or by 0.3 for an early metal's d and 0.7 for a metal's p."}, "notes": ["Our DFT code projects the states on free atoms' orbitals, made orthogonal by Löwdin's method, and our own script averages over energy, so counts and shares are approximate.", "A shell's centre is the mean energy of the middle 80% of its filled states, over all its element's atoms, and its marks are the means around their 10% and 90% points. Its count includes its share of the bonds, so a formally empty shell has one too.", "Energies are from the Fermi level, and states are counted down to −12 eV, or −17 for Ge 4s and Ge 4p. A shell may have gaps between its marks, so its centre is a mean and needn't be a level. Weight in a distant band can pull a mark far out, and the centre too.", "Densities of states are of both spins, and are converged to about 5%, except beside narrow peaks and in dips. Those at the Fermi level are averaged over about 0.1 eV, so beside a steep edge they take in its tail.", "The rest of the states lies in shells that aren't named, such as most elements' outer s, or in no orbital, as between the atoms. Most metals' empty p shells aren't projected on, so their neighbours' counts and shares take in part of that weight."], "structure": {"cell": {"a": 5.777, "b": 7.744, "c": 5.418}, "sites": [["Pd", "4c", -0.0007, 0.25, 0.0775], ["Pd", "8d", 0.1875, 0.0423, 0.6882], ["Ge", "4c", 0.4115, 0.25, 0.979]], "relaxed_in": "r²SCAN", "starting_structure": "a guess, made by putting other elements into another crystal's structure, and relaxing or resizing it with learned potentials"}, "values": {"filled_shells": {"Pd 4d": {"electrons_per_atom": 9.3, "centre_eV": -3.03, "lower_mark_eV": -5.1, "upper_mark_eV": -1.3}, "Ge 4s": {"electrons_per_atom": 1.4, "centre_eV": -9.58, "lower_mark_eV": -10.8, "upper_mark_eV": -2.5}, "Ge 4p": {"electrons_per_atom": 2.6, "centre_eV": -4.57, "lower_mark_eV": -6.1, "upper_mark_eV": -1.3}}, "states_at_the_fermi_level_per_eV_per_atom": 0.19, "mean_states_per_eV_per_atom_in_ranges_from_the_fermi_level": {"−1.5 to 0 eV": 0.79, "−0.3 to 0 eV": 0.26, "0 to 0.3 eV": 0.22, "0 to 1.5 eV": 0.32}, "shares_at_the_fermi_level_percent": {"Pd 4d": 57, "Ge 4p": 24, "Ge 4s": 6, "the rest": 13}, "states_at_the_fermi_level_per_eV_per_atom_of_its_element": {"Pd 4d": 0.14, "Ge 4s": 0.048, "Ge 4p": 0.18}}, "ground_state": {"method": "r²SCAN", "program": "our DFT code", "energy_above_hull_meV_per_atom": 0, "magnetic_order": "none"}, "notes_on_the_results": {"notes": ["Within 1.5 eV of the Fermi level the density of states, per eV and atom and averaged over about 0.1 eV, is highest (1.55) at −1.30 eV. Within 1.5 eV of the Fermi level it is lowest (0.18) at −0.05 eV."]}, "run_times": {"this_property": ["Our DFT code, r²SCAN single point with density of states (16 atoms, 210 k-points, 1,296-point k-mesh for the density of states): 62 s on 16 vCPUs (AMD EPYC)."]}}